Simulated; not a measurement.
{"property": "how strain changes a point defect's energies", "host": "monoclinic HfO2", "formula": "HfO2", "defect": "Mg on a site of Hf paired with Mg on a site of Hf", "symbol": "Mg_Hf–Mg_Hf", "method": "Plane-wave PAW DFT, in a supercell of 144 sites with one k-point away from Γ, Gaussian smearing of 0.01 eV and no symmetry, at 0 K and without vibrations, dispersion or spin–orbit coupling. Each charge starts from its own lowest site, structure and spin, which a search of many sites, rebonded shapes and random moves had found in r²SCAN and HSE06, without strain and with an older build. HSE06 relaxed the atoms to 0.005 eV/Å without strain, and to 0.01 at each strain of the series. DD-r²SCAN and r²SCAN each moved the atoms again, without strain. Each method has its own lattice and elastic constants, and its cutoff's middle is 510 eV in HSE06, 570 eV in DD-r²SCAN and 570 eV in r²SCAN. DD-r²SCAN is a dielectric-dependent global hybrid on r²SCAN, whose 22.0% of exact exchange is the inverse of r²SCAN's optical permittivity. Each relaxed cell was searched for lower electronic states. A strained one starts from the unstrained structure and magnetic order, so another form may come lower under strain. Dipoles come from the stress less the perfect supercell's, averaged over the defect's own symmetry. Charged formation energies have Kumagai and Oba's correction, with r²SCAN's static permittivity and its slope in the strain. Their dipoles take the band edge's own slope, in place of the program's estimated offset.", "known_error": "Against measurements, and as a share of their mean size, HSE06 missed the volumes of 12 dopants in Si, Ge, GaAs and diamond by 20% on average, the pressure shifts of 16 levels in Si, Ge, GaAs and InP by 19%, and the traceless dipoles of 6 defects in Si and diamond by 26%, with every clear sign right. Most of those levels' shifts are largely the band's own. No other host was checked, and so no oxide or nitride.", "definitions": "Strain and stress are positive in tension. The conventional cell's a lies along x and its b in the plane of x and y, and tensors are listed as xx, yy, zz, yz, xz and xy. The elastic dipole is minus the formation energy's slope in the strain, with the atoms' chemical potentials fixed. The relaxation volume is that energy's slope in the pressure, where 1 Å³ is 6.24 meV/GPa. It's the crystal's change of volume at a fixed number of sites. An atom's listed neighbours are only its nearest, and may leave out bonds that are over about a tenth longer. A charged defect's values depend on where its electrons go, and have the Fermi level tied to the valence band's top unless they name the conduction band. Where a strain splits either edge, dipoles and slopes take its mean, while the series takes the highest valence state and the lowest conduction one. Under biaxial strain the crystal is a film on the named plane with a free face, and under uniaxial stress a bar along the named direction with free sides, both by linear elasticity. The values hold only for the printed form and its copies under the host's symmetry. Any form on an unlike site or along an unlike bond wasn't strained, though it can lie close in energy and have slopes of the other sign.", "notes": ["By the search it can also take the charge -4, -1, 0 and +1, at which it wasn't strained."], "host_crystal": {"space_group": "P2_1/c", "a_b_c_Å": {"HSE06": [5.127, 5.174, 5.302], "DD-r²SCAN": [5.102, 5.164, 5.274], "r²SCAN": [5.113, 5.182, 5.295]}, "β_in_HSE06_degrees": 99.6, "volume_per_atom_Å3": {"HSE06": 11.56, "DD-r²SCAN": 11.42, "r²SCAN": 11.53}, "bulk_modulus_GPa": {"HSE06": 209, "DD-r²SCAN": 202, "r²SCAN": 195}, "elastic_constants_in_HSE06_GPa": {"C11": 358, "C12": 180, "C13": 107, "C15": 45, "C22": 421, "C23": 174, "C25": -9, "C33": 305, "C35": 2, "C44": 97, "C46": -11, "C55": 101, "C66": 141}, "band_gap_eV": {"HSE06": 5.72, "DD-r²SCAN": 6.59, "r²SCAN": 4.59}, "gap_under_pressure_meV_per_GPa": {"HSE06": 0.4, "DD-r²SCAN": 7.8, "r²SCAN": 5.4}, "dipole_to_add_per_unit_charge_for_the_conduction_band_in_HSE06_eV": [0.9, 1.7, -2.1, 0.0, -2.7, 0.0]}, "states": [{"charge": -2, "net_spin_μB": 0, "structure_in_HSE06": {"point_group_within_0.1_Å": "1", "in_words": "One Mg has 7 O at 2.02 to 2.33 Å, and lies 0.21 Å from a site of Hf, which in the perfect crystal has 7 neighbours at a mean 2.15 Å. One Mg has 6 O at 2.05 to 2.32 Å, and lies 0.16 Å from a site of Hf, which in the perfect crystal has 7 neighbours at a mean 2.15 Å. The host's other largest moves are O by 0.93 Å and O by 0.56 Å.", "nearest_atoms_Å": ["Mg -0.23 -1.20 1.34", "Mg 0.23 1.20 -1.34", "O -0.84 -2.55 -0.04", "O 1.96 2.15 -0.77", "O -0.41 2.64 -2.67", "O 1.44 -0.37 -1.90", "O 0.93 0.46 1.61", "O 1.57 -2.15 1.74", "O -1.23 0.06 -0.23", "O -1.29 -2.59 2.63", "O -0.91 0.06 -2.93", "O -1.73 0.11 2.48", "O -0.84 2.76 0.01", "O 0.88 0.01 2.99"]}, "Bader_charges_and_volumes_in_HSE06": "Mg +1.77 e and 4.9 Å³; Mg +1.77 e and 5.1 Å³; the perfect host's Hf +2.77 e and 9.8 Å³; the perfect host's O -1.39 e and 12.5 Å³", "elastic_dipole_eV": {"HSE06": [7.4, -6.3, -4.5, 1.8, 2.0, -2.5], "DD-r²SCAN": [8.8, -7.5, -1.1, 1.8, 1.1, -2.7], "r²SCAN": [8.6, -6.6, -1.8, 1.7, 1.6, -2.6]}, "relaxation_volume_Å3": {"HSE06": -0.2, "DD-r²SCAN": 1.9, "r²SCAN": 1.5}, "relaxation_volume_with_the_Fermi_level_at_the_conduction_band_Å3": {"HSE06": -0.3, "DD-r²SCAN": -0.6, "r²SCAN": -0.2}, "slopes_of_the_formation_energy": {"meV_per_%_of_biaxial_strain": {"(0 0 1)": {"HSE06": -46, "DD-r²SCAN": -21, "r²SCAN": -31}}, "meV_per_%_of_strain_under_uniaxial_stress": {"[1 0 0]": {"HSE06": -94, "DD-r²SCAN": -113, "r²SCAN": -105}}}}], "agreement_of_the_methods": "Each of the defect's volumes and slopes has 3 methods. Of the 3 that aren't close to zero, they differ on the sign of 1 (the volume of the charge -2), and their range is a median 55% of the largest size.", "series_in_HSE06": {"hydrostatic_pressure": {"volume_change_%": [-1.5, 0.0, 1.5], "pressure_GPa": [3.05, 0.0, -3.16], "band_gap_eV": [5.732, 5.718, 5.723], "charge_-2": {"change_in_formation_energy_meV": [20, 0, 22], "mean_distance_from_Mg_to_its_5_nearest_O_Å": [2.104, 2.118, 2.132]}}, "biaxial_strain_on_(0 0 1)": {"strain_%": [-2.0, -1.0, 0.0, 1.0, 2.0], "stress_GPa": [-8.91, -4.41, 0.0, 4.24, 8.28], "volume_change_per_unit_strain": 1.08, "band_gap_eV": [5.882, 5.782, 5.718, 5.67, 5.63], "rise_of_the_valence_top_beyond_its_mean_slope_meV": [-37, -8, 0, -7, -28], "charge_-2": {"change_in_formation_energy_meV": [84, 41, 0, -52, -114], "mean_distance_from_Mg_to_its_5_nearest_O_Å": [2.093, 2.105, 2.118, 2.132, 2.147]}}, "uniaxial_stress_along_[1 0 0]": {"strain_%": [-1.0, 0.0, 1.0], "stress_GPa": [-2.48, 0.0, 2.59], "volume_change_per_unit_strain": 0.49, "band_gap_eV": [5.737, 5.718, 5.7], "charge_-2": {"change_in_formation_energy_meV": [94, 0, -90], "mean_distance_from_Mg_to_its_5_nearest_O_Å": [2.111, 2.118, 2.127]}}}, "run_times": ["HSE06 relaxation and search for lower states of the perfect supercell, in the DFT code (144 atoms): 42 s on one H200.", "HSE06 relaxation and search for lower states, in the DFT code (144 atoms): 44 s on one H100.", "HSE06 relaxations and searches for lower states under strain of the perfect supercell, in the DFT code, 2 runs (144 atoms): 76 to 92 s each on one H200.", "HSE06 relaxations and searches for lower states under strain of the perfect supercell, in the DFT code (144 atoms): 138 s on one H100.", "HSE06 relaxations and searches for lower states under strain, in the DFT code (144 atoms): 281 s on one H100.", "DD-r²SCAN relaxation and search for lower states of the perfect supercell, in the DFT code (144 atoms): 56 s on one H200.", "DD-r²SCAN relaxation and search for lower states, in the DFT code (144 atoms): 63 s on one H100.", "r²SCAN relaxation and search for lower states of the perfect supercell, in the DFT code (144 atoms): 178 s on 16 vCPUs (AMD EPYC).", "r²SCAN relaxation and search for lower states, in the DFT code (144 atoms): 356 s on 16 vCPUs (AMD EPYC 9755)."]}